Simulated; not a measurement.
{"title": "Ordered monolayers of R–PO(OH)₂ (R = undecyl) on bare W(110)", "method": "Plane-wave PAW DFT in VASP 6.6.1, at 0 K with no vibrations. rev-vdW-DF2 relaxed the structures, and r²SCAN+rVV10, optB88-vdW and BEEF-vdW are single points on those. The three vdW-DFs use VASP's recommended PAW datasets at 500 eV, and r²SCAN+rVV10 harder ones at 600 eV. The single points have real-space projectors, a dipole correction and on a metal a finer mesh of k-points than the relaxations. Smearing is Gaussian, of 0.15 eV on a metal and otherwise 0.03, and energies are extrapolated to none. At each density, rigid molecules with extended chains were packed from random starts, the learned potential PET-MAD-S with D3 relaxed and varied the best of those, and DFT relaxed the lowest few. The free molecule is the lowest of up to four conformers, with its chain extended. A second search on the potential began from the lowest arrangements of the heads and their protons that it had found with ethyl tails.", "known_errors": "This kind of calculation missed our marks against measured monolayers, each of which was compared at its measured density, or else at the one with the lowest energy per molecule. For 33 layers the change of work function was off by 0.5 to 0.6 eV (69 to 87%, by the functional), mostly too negative, which is about as poor as guessing one value. Only 8 of those were measured from a clean face, and there rev-vdW-DF2 was off by 0.4 eV (56%). The tilts of 22 were off by 23° (109%), mostly too large. The thicknesses of 13 were off by 18%, and the densities of 18 by 19%, both mostly too small. The energies are unchecked. A second, harder search of 55 random layers found a packing over 0.1 eV lower for 3 of them, by up to 0.3 eV (16%). It moved their changes of work function, which depend strongly on the packing, by about 0.14 eV (12%) on average, and by up to 1.6 eV. Finer k-points moved 16 layers' energies by at most 0.02 eV (0.3% on average). The layer is a perfect crystal with at most three molecules in its cell, on a flat face. So small a cell can space the heads unevenly, which overstates a layer's crowding. A real layer has disordered chains, domains and pinholes, and may rebuild the face, as thiolates do on Cu, Ag and Au by binding adatoms. The search started from the stated form of the head, with acidic protons free to move, so another form may be lower. No barrier to forming the layer, or to its falling apart, was calculated. The energies leave out the entropy that a gas loses on binding, and any solvent, so they don't by themselves say which density forms. ", "face": {"name": "bare W(110)", "made": "The slab was cut from the bulk crystal, with 4 atomic layers. The lowest 2 are held at the bulk's places. It keeps the lattice constants of r²SCAN+rVV10, and was relaxed again in each layer's own cell."}, "molecule": {"formula": "C₁₁H₂₅O₃P", "smiles": "OP(=O)(O)CCCCCCCCCCC", "R": "undecyl"}, "equation": "R–PO(OH)₂ → RPO₃H* + ½ H₂", "notation": "* marks what is on the face, and a negative energy is downhill from the clean face and the gas. A tilt is from the face's normal, and the thickness runs from the clean face's highest atom to each molecule's highest, both other than H, and is averaged over the cell's molecules. The change of work function is that of the vacuum level over the face, against that under the slab.", "layers": [{"molecules_per_nm²": 4.72, "area_per_molecule_Å²": 21.2, "molecules_in_the_cell": 1, "k_points": "9×10", "energy_of_the_equation_per_molecule_eV": {"rev-vdW-DF2": -3.69, "r²SCAN+rVV10": -3.93, "optB88-vdW": -4.14, "BEEF-vdW": -3.0}, "energy_per_area_in_rev-vdW-DF2_eV_per_nm²": -17.4, "change_of_work_function_eV": {"rev-vdW-DF2": -3.08, "r²SCAN+rVV10": -3.19, "optB88-vdW": -3.05, "BEEF-vdW": -2.94}, "work_function_of_the_clean_slab_eV": {"rev-vdW-DF2": 5.07, "r²SCAN+rVV10": 5.02, "optB88-vdW": 5.07, "BEEF-vdW": 5.07}, "tilt_of_each_tail_degrees": [33], "thickness_Å": 15.2, "gauche_bonds_within_the_cell's_tails": 0, "each_molecule's_bonds_to_the_face_Å": ["O–W 2.18, O–W 2.23, O–W 2.38"], "packings_relaxed_with_the_potential": 240, "DFT's_other_packings_above_it_eV_per_molecule": [0.0, 0.04, 0.08]}, {"molecules_per_nm²": 4.04, "area_per_molecule_Å²": 24.7, "molecules_in_the_cell": 2, "k_points": "4×9", "energy_of_the_equation_per_molecule_eV": {"rev-vdW-DF2": -3.55, "r²SCAN+rVV10": -3.77, "optB88-vdW": -3.99, "BEEF-vdW": -2.9}, "energy_per_area_in_rev-vdW-DF2_eV_per_nm²": -14.4, "change_of_work_function_eV": {"rev-vdW-DF2": -2.8, "r²SCAN+rVV10": -2.92, "optB88-vdW": -2.76, "BEEF-vdW": -2.68}, "work_function_of_the_clean_slab_eV": {"rev-vdW-DF2": 5.12, "r²SCAN+rVV10": 5.02, "optB88-vdW": 5.07, "BEEF-vdW": 5.07}, "tilt_of_each_tail_degrees": [43, 45], "thickness_Å": 13.7, "gauche_bonds_within_the_cell's_tails": 0, "each_molecule's_bonds_to_the_face_Å": ["O–W 2.17, O–W 2.23, O–W 2.43", "O–W 2.15, O–W 2.18, O–W 2.64"], "packings_relaxed_with_the_potential": 238, "DFT's_other_packings_above_it_eV_per_molecule": [0.0, 0.04, 0.12, 0.19]}, {"molecules_per_nm²": 3.54, "area_per_molecule_Å²": 28.3, "molecules_in_the_cell": 1, "k_points": "7×9", "energy_of_the_equation_per_molecule_eV": {"rev-vdW-DF2": -3.5, "r²SCAN+rVV10": -3.69, "optB88-vdW": -3.96, "BEEF-vdW": -2.97}, "energy_per_area_in_rev-vdW-DF2_eV_per_nm²": -12.4, "change_of_work_function_eV": {"rev-vdW-DF2": -2.03, "r²SCAN+rVV10": -2.18, "optB88-vdW": -2.0, "BEEF-vdW": -1.96}, "work_function_of_the_clean_slab_eV": {"rev-vdW-DF2": 5.06, "r²SCAN+rVV10": 5.02, "optB88-vdW": 5.06, "BEEF-vdW": 5.05}, "tilt_of_each_tail_degrees": [50], "thickness_Å": 12.6, "gauche_bonds_within_the_cell's_tails": 0, "each_molecule's_bonds_to_the_face_Å": ["O–W 2.12, O–W 2.16"], "packings_relaxed_with_the_potential": 234, "DFT's_other_packings_above_it_eV_per_molecule": [0.0]}], "between_the_densities": {"molecules_per_nm²_with_the_lowest_energy_per_molecule": {"rev-vdW-DF2": 4.72, "r²SCAN+rVV10": 4.72, "optB88-vdW": 4.72, "BEEF-vdW": 4.72}, "one_density_is_within_0.05_eV_of_the_lowest_in_every_method": true, "energy_of_each_added_molecule_eV": {"from 3.54 to 4.04 per nm²": {"rev-vdW-DF2": -3.9, "r²SCAN+rVV10": -4.3, "optB88-vdW": -4.2, "BEEF-vdW": -2.4}, "from 4.04 to 4.72 per nm²": {"rev-vdW-DF2": -4.5, "r²SCAN+rVV10": -4.9, "optB88-vdW": -5.0, "BEEF-vdW": -3.6}}, "note": "An added molecule's energy is a small difference between two layers, which magnifies their errors several times."}, "structure_of_one_layer": {"molecules_per_nm²": 4.72, "cell_Å": [[0.913, 5.162, 0.0], [-3.65, 2.581, 0.0], [0.0, 0.0, 42.0]], "atoms_Å": ["W -2.74 3.87 1.00 held", "W -1.83 5.16 3.24 held", "W -1.83 1.29 5.48", "W -0.91 2.59 7.67", "W 0.00 3.87 1.00 held", "W 0.00 0.00 3.24 held", "W -2.74 3.87 5.49", "W -1.83 5.16 7.66", "W -1.83 1.29 1.00 held", "W -0.91 2.58 3.24 held", "W 0.00 3.87 5.47", "W -3.64 2.59 7.73", "O 0.04 0.18 9.90", "P 0.24 1.61 10.40", "O -0.78 2.63 9.90", "O 1.70 2.25 10.02", "C 0.25 1.60 12.20", "C 0.58 2.96 12.84", "C 0.81 2.85 14.35", "C 1.21 4.17 15.00", "C 1.52 4.04 16.49", "C 1.94 5.35 17.15", "C 2.30 5.21 18.63", "C 2.71 6.53 19.28", "C 3.08 6.42 20.76", "C 3.51 7.75 21.37", "C 3.89 7.64 22.85", "H 2.41 1.51 10.10", "H 1.00 0.84 12.50", "H -0.73 1.22 12.53", "H 1.48 3.38 12.35", "H -0.24 3.67 12.63", "H -0.10 2.45 14.84", "H 1.60 2.09 14.53", "H 0.41 4.92 14.85", "H 2.11 4.57 14.48", "H 0.64 3.63 17.02", "H 2.32 3.28 16.63", "H 1.13 6.10 17.03", "H 2.82 5.77 16.60", "H 3.11 4.47 18.74", "H 1.43 4.79 19.17", "H 1.89 7.27 19.16", "H 3.57 6.95 18.72", "H 2.21 6.02 21.32", "H 3.89 5.67 20.88", "H 4.37 8.14 20.80", "H 2.70 8.49 21.25", "H 4.72 6.93 23.00", "H 3.04 7.28 23.45", "H 4.20 8.61 23.26"]}, "run_times": ["rev-vdW-DF2 relaxation of a molecule in VASP, with the learned potential PET-MAD-S choosing the steps, 4 runs (40 atoms): 436 to 760 s each on 32 vCPUs (AMD EPYC).", "single points of a molecule in VASP, in rev-vdW-DF2, optB88-vdW, BEEF-vdW (40 atoms): 299 s on 32 vCPUs (Intel Xeon).", "single points of a molecule in VASP, in r²SCAN+rVV10 (40 atoms): 511 s on 32 vCPUs (AMD EPYC).", "rev-vdW-DF2 relaxation of a molecule in VASP, with the learned potential PET-MAD-S choosing the steps (2 atoms): 160 s on 8 vCPUs (AMD EPYC).", "single points of a molecule in VASP, in rev-vdW-DF2, optB88-vdW, BEEF-vdW (2 atoms): 206 s on 8 vCPUs (AMD EPYC).", "single points of a molecule in VASP, in r²SCAN+rVV10 (2 atoms): 183 s on 8 vCPUs (AMD EPYC).", "search over packings with the learned potential PET-MAD-S and D3, 12 runs (24 to 55 atoms): 120 to 435 s each on 16 vCPUs (AMD EPYC, Intel Xeon).", "rev-vdW-DF2 relaxation in VASP, with the learned potential PET-MAD-S choosing the steps, 12 runs (51 to 106 atoms): 680 to 4,369 s each on 32 vCPUs (AMD EPYC, Intel Xeon).", "rev-vdW-DF2 relaxation in VASP, with the learned potential PET-MAD-S choosing the steps, 9 runs (12 to 28 atoms): 571 to 3,917 s each on 16 vCPUs (AMD EPYC, Intel Xeon).", "single points in VASP, in rev-vdW-DF2, optB88-vdW, BEEF-vdW, 6 runs (51 to 106 atoms): 1,888 to 9,087 s each on 32 vCPUs (AMD EPYC).", "single points in VASP, in r²SCAN+rVV10, 6 runs (12 to 106 atoms): 3,761 to 10,316 s each on 32 vCPUs (AMD EPYC).", "single points in VASP, in rev-vdW-DF2, with spin, 3 runs (51 to 106 atoms): 461 to 1,047 s each on 32 vCPUs (AMD EPYC).", "single points in VASP, in rev-vdW-DF2, optB88-vdW, BEEF-vdW, 6 runs (12 to 28 atoms): 2,226 to 5,491 s each on 16 vCPUs (AMD EPYC).", "search over packings with the learned potential PET-MAD-S and D3, 6 runs (52 to 106 atoms): 205 to 923 s each on 32 vCPUs (AMD EPYC, Intel Xeon)."]}